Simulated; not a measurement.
{"subject": "Diffusion of the N vacancy along the Σ13 (320)[001] symmetric tilt boundary of TiN (rock salt)", "series": ["Vacancies, alone or with a guest, diffusing along the Σ13 (320)[001] symmetric tilt boundary of TiN (rock salt), in which the moving element changes", "Diffusion of the N vacancy along grain boundaries of TiN (rock salt), in which the boundary changes"], "method": "Plane-wave PAW r²SCAN, at a cutoff of 510 eV, with no spin–orbit coupling, zero-point energy, tunnelling or entropy. The periodic cell has 252 sites and one defect, 9.9 Å from its images. Its size is fixed, as are the atoms at its second boundary, 12.8 Å away. The perfect crystal's cell has 128 sites, and meshes that are about as dense. A learned potential proposed the defect's forms and the hops between them, some of several atoms at once, within about 4.5 Å of the boundary. An optimiser of ours then relaxed on r²SCAN's forces the forms that might be lowest, and the forms and saddles of the lowest routes, aiming at 0.03 eV/Å, on 4 k-points and with a Gaussian smearing of 0.25 eV. Those runs had no spin. Hops in which atoms pass from site to site in a ring round the cell were left out. Each relaxed hop was traced from end to end, in steps that move no atom by more than about 1 Å, so a short one may have no points but its ends and its top. No frequencies were calculated. Each energy is a single point on 23 k-points, with a search for lower electronic states, extrapolated from a smearing of 0.15 eV. There the program solves a few k-points and interpolates to the rest, and the search's trials take a coarser mesh. The other methods are such single points on r²SCAN's deciding structures, on 23 k-points, scaled to their own volume of TiN: PBEsol (480 eV, lengths × 0.9931) and RPBE (480 eV, lengths × 1.01). Lengths, charges and moments are r²SCAN's. A route is a chain of hops that carries the defect on without end, at least partly along the named direction, and its migration barrier is its highest point over that defect's lowest form. Of the host's atoms only N was sent from site to site, so forms and routes with antisites weren't sought, though any that turned up count. They could raise or lower the barrier. The clean boundary has the crystal's composition, and a strongly bound defect may mean that a real one doesn't. Each migration barrier counts from the lowest state in its own cell, so where the boundary binds the mover it can have a higher one than the crystal and still carry more.", "known_errors": "In random cases without a gap, a second search, twice as hard and on another potential, changed the easiest direction's value by 0.03 eV on average (2% of the mean value), and by over 0.1 eV in 4 of 32, and the other direction's by 0.02 eV on average (1% of the mean value), and by over 0.1 eV in 3 of 32. In tests, mostly of metals' grain boundaries, a new search in a cell of about twice the area changed the easiest direction's value by 0.15 eV on average (8% of the mean value), and by over 0.1 eV in 7 of 12, and the other direction's by 0.13 eV on average (6% of the mean value), and by over 0.1 eV in 3 of 11. One ordered boundary or interface at 0 K isn't a real one, which is more disordered and has many routes.", "lab_check": "Too few measurements could be compared to pass or fail our migration barriers in conducting compounds. The mean error of r²SCAN was 1.56 eV for 3 loosely measured activation energies of guests in films of TiN (205% of their size, with all of ours too high). Such measurements disagree widely, and a film may have open gaps between its grains.", "clean_boundary": {"method": "r²SCAN", "crystal": "rock salt", "sigma": 13, "disorientation_deg": 22.62, "energy_J_m2": 2.097, "excess_volume_A": 0.46, "work_of_separation_J_m2": 2.26, "roomiest_hole_radius_A": 2.15, "roomiest_hole_radius_in_the_bulk_A": 1.83, "repeat_in_coincidence_cells": 1, "found_by": "A search of 489 trials on interatomic potentials, ranked by the learned PET-MAD, varied the grains' slide, the boundary's number of atoms and its repeat, at the crystal's composition. r²SCAN relaxed the lowest candidates, and this is the lowest of those that ended soundly, or the simplest that ties with it."}, "in_the_perfect_crystal": [{"defect": "the N vacancy", "searched": {"PET-MAD": {"starts": 5, "forms": 3, "paths": 4}, "r²SCAN": {"forms": 2, "paths": 1}}, "forms": [{"form": "A", "emptiest_N_site_before_it_was_emptied": {"neighbours_A": {"Ti": [2.12, 2.12, 2.12, 2.12, 2.12, 2.12]}, "next_atom_beyond_those_A": 2.99, "Voronoi_volume_A3": 9.5}, "nearest_atom_to_that_site_now_A": 2.19, "over_the_lowest_form_eV": {"r²SCAN": 0.0}}, {"form": "B", "emptiest_N_site_before_it_was_emptied": {"neighbours_A": {"Ti": [2.12, 2.12, 2.12, 2.12, 2.12, 2.12]}, "next_atom_beyond_those_A": 2.99, "Voronoi_volume_A3": 9.5}, "nearest_atom_to_that_site_now_A": 2.13, "over_the_lowest_form_eV": {"r²SCAN": 7.37}}], "main_hops": [{"hop": 1, "between_forms": ["A", "A"], "atoms_that_move_A": [["N", 2.97]], "N_at_the_top": {"neighbours_A": {"Ti": [1.82, 1.82, 2.07, 2.1]}, "next_atom_beyond_those_A": 2.39, "Voronoi_volume_A3": 10.5, "Bader_charge_e": -1.61}, "top_over_its_two_ends_eV": {"r²SCAN": [3.78, 3.78]}, "top_over_the_lowest_form_eV": {"r²SCAN": 3.78}}], "lowest_route_in_any_direction": {"hops_in_a_repeat": 1, "repeat_A": 3.0, "highest_hop": 1, "migration_barrier_eV": {"r²SCAN": 3.78, "PBEsol": 3.71, "RPBE": 3.33}}}], "at_the_boundary": [{"defect": "the N vacancy", "searched": {"PET-MAD": {"starts": 47, "forms": 18, "paths": 118}, "r²SCAN": {"forms": 12, "paths": 5, "further_tops_looked_at": 1}}, "forms": [{"form": "A", "emptiest_N_site_before_it_was_emptied": {"height_A": 0.58, "neighbours_A": {"Ti": [2.09, 2.12, 2.12, 2.18, 2.22]}, "next_atom_beyond_those_A": 2.96, "Voronoi_volume_A3": 12.2}, "nearest_atom_to_that_site_now_A": 2.25, "over_the_lowest_form_eV": {"r²SCAN": 0.0}}, {"form": "B", "emptiest_N_site_before_it_was_emptied": {"height_A": 1.67, "neighbours_A": {"Ti": [1.98, 2.03, 2.06, 2.12, 2.12]}, "next_atom_beyond_those_A": 2.65, "Voronoi_volume_A3": 10.4}, "nearest_atom_to_that_site_now_A": 2.01, "over_the_lowest_form_eV": {"r²SCAN": 0.04}}, {"form": "C", "emptiest_N_site_before_it_was_emptied": {"height_A": 4.41, "neighbours_A": {"Ti": [2.08, 2.1, 2.12, 2.12, 2.15]}, "next_atom_beyond_those_A": 2.46, "Voronoi_volume_A3": 10.1}, "nearest_atom_to_that_site_now_A": 2.16, "over_the_lowest_form_eV": {"r²SCAN": 0.18}}, {"form": "D", "emptiest_N_site_before_it_was_emptied": {"height_A": 1.94, "neighbours_A": {"Ti": [1.95, 2.0, 2.12, 2.12, 2.22]}, "next_atom_beyond_those_A": 2.9, "Voronoi_volume_A3": 11.0}, "nearest_atom_to_that_site_now_A": 1.96, "over_the_lowest_form_eV": {"r²SCAN": 0.26}}, {"form": "E", "emptiest_N_site_before_it_was_emptied": {"height_A": 4.29, "neighbours_A": {"Ti": [2.06, 2.09, 2.12, 2.12, 2.15, 2.18]}, "next_atom_beyond_those_A": 2.92, "Voronoi_volume_A3": 9.5}, "nearest_atom_to_that_site_now_A": 2.09, "over_the_lowest_form_eV": {"r²SCAN": 0.31}}, {"form": "F", "emptiest_N_site_before_it_was_emptied": {"height_A": 4.84, "neighbours_A": {"Ti": [2.07, 2.09, 2.12, 2.12, 2.12, 2.17]}, "next_atom_beyond_those_A": 2.92, "Voronoi_volume_A3": 9.4}, "nearest_atom_to_that_site_now_A": 2.12, "over_the_lowest_form_eV": {"r²SCAN": 0.37}}, {"form": "G", "emptiest_N_site_before_it_was_emptied": {"height_A": 2.55, "neighbours_A": {"Ti": [1.96, 2.06, 2.12, 2.12, 2.21, 2.28]}, "next_atom_beyond_those_A": 2.9, "Voronoi_volume_A3": 9.5}, "nearest_atom_to_that_site_now_A": 2.02, "over_the_lowest_form_eV": {"r²SCAN": 0.4}}, {"form": "H", "emptiest_N_site_before_it_was_emptied": {"height_A": 3.73, "neighbours_A": {"Ti": [2.01, 2.09, 2.12, 2.12, 2.13, 2.15]}, "next_atom_beyond_those_A": 2.79, "Voronoi_volume_A3": 9.3}, "nearest_atom_to_that_site_now_A": 2.15, "over_the_lowest_form_eV": {"r²SCAN": 0.46}}, {"form": "I", "emptiest_N_site_before_it_was_emptied": {"height_A": 2.51, "neighbours_A": {"Ti": [2.0, 2.05, 2.13, 2.13, 2.29, 2.29]}, "next_atom_beyond_those_A": 2.92, "Voronoi_volume_A3": 9.9}, "nearest_atom_to_that_site_now_A": 2.05, "over_the_lowest_form_eV": {"r²SCAN": 0.6}}, {"form": "J", "emptiest_N_site_before_it_was_emptied": {"height_A": 0.38, "neighbours_A": {"Ti": [2.05, 2.06, 2.09, 2.1, 2.12, 2.12]}, "next_atom_beyond_those_A": 2.93, "Voronoi_volume_A3": 9.1}, "nearest_atom_to_that_site_now_A": 2.06, "over_the_lowest_form_eV": {"r²SCAN": 0.61}}], "main_hops": [{"hop": 1, "between_forms": ["D", "A"], "atoms_that_move_A": [["N", 3.62]], "N_at_the_top": {"height_A": 0.59, "neighbours_A": {"Ti": [1.89, 1.91]}, "next_atom_beyond_those_A": 2.28, "Voronoi_volume_A3": 13.9, "Bader_charge_e": -1.6}, "top_over_its_two_ends_eV": {"r²SCAN": [1.76, 2.02]}, "top_over_the_lowest_form_eV": {"r²SCAN": 2.02}}, {"hop": 2, "between_forms": ["I", "A"], "atoms_that_move_A": [["N", 3.12]], "N_at_the_top": {"height_A": 1.24, "neighbours_A": {"Ti": [1.86, 1.9]}, "next_atom_beyond_those_A": 2.49, "Voronoi_volume_A3": 14.2, "Bader_charge_e": -1.59}, "top_over_its_two_ends_eV": {"r²SCAN": [1.83, 2.44]}, "top_over_the_lowest_form_eV": {"r²SCAN": 2.44}}, {"hop": 3, "between_forms": ["J", "A"], "atoms_that_move_A": [["N", 2.9]], "N_at_the_top": {"height_A": 0.4, "neighbours_A": {"Ti": [1.86, 1.86]}, "next_atom_beyond_those_A": 2.48, "Voronoi_volume_A3": 11.9, "Bader_charge_e": -1.72}, "top_over_its_two_ends_eV": {"r²SCAN": [2.36, 2.98]}, "top_over_the_lowest_form_eV": {"r²SCAN": 2.98}}, {"hop": 4, "between_forms": ["I", "B"], "atoms_that_move_A": [["N", 2.87]], "N_at_the_top": {"height_A": 1.11, "neighbours_A": {"Ti": [1.82, 1.88]}, "next_atom_beyond_those_A": 2.48, "Voronoi_volume_A3": 12.2, "Bader_charge_e": -1.59}, "top_over_its_two_ends_eV": {"r²SCAN": [2.39, 2.95]}, "top_over_the_lowest_form_eV": {"r²SCAN": 2.99}}, {"hop": 5, "between_forms": ["J", "B"], "atoms_that_move_A": [["N", 2.95]], "N_at_the_top": {"height_A": 1.08, "neighbours_A": {"Ti": [1.81, 1.86]}, "next_atom_beyond_those_A": 2.18, "Voronoi_volume_A3": 11.0, "Bader_charge_e": -1.67}, "top_over_its_two_ends_eV": {"r²SCAN": [2.75, 3.33]}, "top_over_the_lowest_form_eV": {"r²SCAN": 3.37}}], "lowest_route_along_[001]": {"hops_in_a_repeat": 2, "repeat_A": {"[001]": 4.23, "[2-30]": 0.0}, "highest_hop": 1, "migration_barrier_eV": {"r²SCAN": 2.02, "PBEsol": 1.99, "RPBE": 1.77}}, "lowest_route_along_[2-30]": {"hops_in_a_repeat": 4, "repeat_A": {"[001]": 6.35, "[2-30]": 7.63}, "highest_hop": 5, "migration_barrier_eV": {"r²SCAN": 3.37, "PBEsol": 3.28, "RPBE": 2.94}}}], "result": {"in the perfect crystal": {"migration_barrier_eV": {"r²SCAN": 3.78, "PBEsol": 3.71, "RPBE": 3.33}}, "along [001]": {"migration_barrier_eV": {"r²SCAN": 2.02, "PBEsol": 1.99, "RPBE": 1.77}}, "along [2-30]": {"migration_barrier_eV": {"r²SCAN": 3.37, "PBEsol": 3.28, "RPBE": 2.94}}, "segregation_energy_eV_negative_if_bound": {"r²SCAN": -0.36, "PBEsol": -0.4, "RPBE": -0.23}, "easiest_top_over_the_lowest_state_in_the_perfect_crystal_eV": {"r²SCAN": 1.66, "PBEsol": 1.59, "RPBE": 1.54}, "easiest_direction_less_the_perfect_crystal_eV": {"r²SCAN": -1.76, "PBEsol": -1.72, "RPBE": -1.56}, "agreement": "The methods agree on the sign. In r²SCAN, PBEsol and RPBE the migration barrier is lower along the boundary. They span 0.20 eV, or 11% of the largest.", "with_the_segregation_energy_counted": {"about": "That difference plus the segregation energy is the change in the activation energy of the flux that this defect carries, while it's dilute and in equilibrium with the perfect crystal. A strongly bound one soon fills its sites, and then gains less. Another defect may carry more.", "easiest_direction_less_the_perfect_crystal_eV": {"r²SCAN": -2.12, "PBEsol": -2.12, "RPBE": -1.79}, "agreement": "The methods agree on the sign. In r²SCAN, PBEsol and RPBE that flux has a lower activation energy along the boundary. They span 0.33 eV, or 16% of the largest."}, "log10_rates": {"about": "The common logarithm of (kT/h) exp(−E/kT), per second, with that migration barrier as E. The prefactor is assumed, and entropies and correlation are left out, so it may be off by a few powers of ten. It's for a defect that is already there.", "at_100_C": {"easiest direction": {"r²SCAN": -14.4, "PBEsol": -14.0, "RPBE": -11.0, "spread": 3.4}, "perfect crystal": {"r²SCAN": -38.2, "PBEsol": -37.2, "RPBE": -32.1, "spread": 6.1}}, "at_400_C": {"easiest direction": {"r²SCAN": -2.0, "PBEsol": -1.8, "RPBE": -0.1, "spread": 1.9}, "perfect crystal": {"r²SCAN": -15.2, "PBEsol": -14.6, "RPBE": -11.8, "spread": 3.4}}}}, "structures": {"of": "the N vacancy, at the boundary, relaxed in r²SCAN", "cell_A": [[6.3483, -7.6297, 0.0], [6.3483, 7.6297, 0.0], [0.0, 0.0, 25.5731]], "boundary_at_z_A": 12.79, "symbols": "Ti Ti Ti Ti Ti Ti Ti Ti Ti Ti Ti Ti Ti Ti Ti N N N N N N N N N N N N N N N N N N Ti Ti Ti Ti Ti Ti Ti Ti Ti Ti Ti Ti Ti Ti Ti Ti Ti Ti Ti Ti Ti Ti Ti Ti Ti Ti Ti Ti Ti Ti Ti Ti Ti Ti Ti Ti Ti Ti Ti Ti Ti Ti Ti Ti Ti Ti Ti Ti Ti Ti Ti Ti Ti Ti Ti Ti Ti Ti Ti Ti Ti Ti Ti Ti Ti Ti Ti Ti Ti Ti Ti Ti Ti Ti Ti Ti Ti Ti Ti Ti Ti Ti Ti Ti Ti Ti Ti Ti Ti Ti Ti Ti Ti Ti Ti Ti Ti Ti Ti Ti Ti Ti Ti Ti Ti Ti Ti Ti Ti Ti Ti N N N N N N N N N N N N N N N N N N N N N N N N N N N N N N N N N N N N N N N N N N N N N N N N N N N N N N N N N N N N N N N N N N N N N N N N N N N N N N N N N N N N N N N N N N N N N N N N N N N N N N N N N N N", "lowest_form_A": [[3.17, 1.77, 0.35], [-1.06, 4.66, 0.65], [1.06, 0.19, 1.71], [1.06, 3.33, 24.52], [1.06, 0.33, 24.52], [7.41, 1.77, 0.35], [3.17, 4.66, 0.65], [5.29, 0.19, 1.71], [5.29, 3.33, 24.52], [5.29, 0.33, 24.52], [11.64, 1.77, 0.35], [7.41, 4.66, 0.65], [9.52, 0.19, 1.71], [9.52, 3.33, 24.52], [9.52, 0.33, 24.52], [1.06, 1.81, 0.38], [1.06, 4.76, 0.58], [3.17, 0.18, 1.67], [-1.06, 6.21, 23.64], [3.17, 3.3, 24.41], [3.17, 0.32, 24.59], [5.29, 1.81, 0.38], [5.29, 4.76, 0.58], [7.41, 0.18, 1.67], [3.17, 6.21, 23.64], [7.41, 3.3, 24.41], [7.41, 0.32, 24.59], [9.52, 1.81, 0.38], [9.52, 4.76, 0.58], [11.64, 0.18, 1.67], [7.41, 6.21, 23.64], [11.64, 3.3, 24.41], [11.64, 0.32, 24.59], [1.06, 3.06, 2.0], [1.06, 5.94, 2.32], [3.17, 1.38, 3.31], [-1.06, 4.34, 3.73], [-1.06, 7.21, 4.44], [1.06, 2.53, 4.99], [1.06, 5.48, 5.53], [3.17, 0.79, 6.2], [3.18, 3.72, 6.75], [-1.06, 6.67, 7.3], [1.06, 2.0, 7.93], [1.06, 4.88, 8.52], [3.16, 0.22, 9.0], [3.18, 3.11, 9.78], [-1.07, 5.99, 10.23], [1.06, 1.34, 10.77], [1.06, 4.41, 11.52], [1.06, 7.31, 11.75], [-1.04, 5.84, 13.14], [3.3, 2.91, 13.39], [1.06, 7.43, 14.48], [1.06, 4.56, 14.85], [1.06, 1.5, 15.45], [-1.06, 6.2, 16.08], [3.18, 3.27, 16.5], [3.2, 0.42, 17.2], [1.06, 5.07, 17.78], [1.06, 2.18, 18.35], [-1.06, 6.85, 18.98], [-1.06, 3.91, 19.55], [3.17, 0.95, 20.1], [1.06, 5.64, 20.7], [1.06, 2.75, 21.33], [-1.06, 7.41, 21.77], [-1.06, 4.51, 22.58], [3.17, 1.62, 23.01], [1.06, 6.32, 23.52], [5.29, 3.06, 2.0], [5.29, 5.94, 2.31], [7.41, 1.38, 3.3], [3.17, 4.34, 3.73], [3.18, 7.21, 4.44], [5.29, 2.53, 4.99], [5.29, 5.48, 5.53], [7.4, 0.79, 6.2], [7.4, 3.72, 6.75], [3.17, 6.67, 7.3], [5.29, 2.0, 7.91], [5.3, 4.87, 8.53], [7.4, 0.2, 8.99], [7.4, 3.11, 9.78], [3.18, 5.99, 10.23], [5.29, 1.32, 10.74], [5.28, 4.34, 11.66], [5.3, 7.32, 11.75], [3.16, 5.84, 13.14], [7.4, 2.94, 13.47], [5.3, 7.43, 14.48], [5.27, 4.54, 14.79], [5.28, 1.61, 15.22], [3.17, 6.2, 16.08], [7.4, 3.27, 16.52], [7.4, 0.4, 17.21], [5.29, 5.08, 17.79], [5.29, 2.16, 18.34], [3.17, 6.85, 18.98], [3.18, 3.91, 19.55], [7.4, 0.96, 20.1], [5.29, 5.63, 20.7], [5.29, 2.75, 21.32], [3.18, 7.41, 21.77], [3.17, 4.51, 22.58], [7.41, 1.61, 23.0], [5.29, 6.32, 23.52], [9.52, 3.06, 2.0], [9.52, 5.94, 2.31], [11.64, 1.38, 3.31], [7.41, 4.35, 3.73], [7.41, 7.22, 4.44], [9.52, 2.53, 4.99], [9.52, 5.48, 5.53], [11.64, 0.79, 6.2], [11.63, 3.72, 6.75], [7.4, 6.67, 7.3], [9.52, 2.0, 7.91], [9.51, 4.87, 8.53], [11.65, 0.22, 9.0], [11.63, 3.11, 9.78], [7.4, 6.01, 10.22], [9.52, 1.32, 10.74], [9.53, 4.34, 11.66], [9.51, 7.32, 11.75], [7.4, 5.86, 13.15], [11.5, 2.91, 13.39], [9.52, 7.43, 14.48], [9.54, 4.54, 14.79], [9.53, 1.61, 15.22], [7.4, 6.18, 16.07], [11.63, 3.27, 16.5], [11.61, 0.42, 17.2], [9.52, 5.08, 17.79], [9.52, 2.16, 18.34], [7.4, 6.86, 18.96], [7.4, 3.91, 19.55], [11.64, 0.95, 20.1], [9.52, 5.63, 20.7], [9.52, 2.75, 21.32], [7.41, 7.41, 21.77], [7.41, 4.5, 22.59], [11.64, 1.62, 23.01], [9.52, 6.32, 23.52], [3.17, 3.1, 2.01], [-1.06, 5.99, 2.51], [1.06, 1.38, 3.29], [1.06, 4.31, 3.74], [1.06, 7.23, 4.41], [3.17, 2.57, 5.01], [-1.06, 5.46, 5.56], [1.06, 0.8, 6.16], [1.06, 3.73, 6.73], [1.06, 6.62, 7.3], [3.18, 2.0, 7.94], [-1.06, 4.88, 8.49], [1.06, 0.2, 9.06], [1.06, 3.17, 9.74], [1.06, 6.04, 10.23], [3.18, 1.42, 10.86], [-1.05, 4.3, 11.63], [-1.06, 7.3, 11.8], [1.06, 5.77, 13.16], [-1.06, 7.42, 14.45], [-1.05, 4.48, 14.77], [3.16, 1.62, 15.29], [1.06, 6.22, 16.06], [1.06, 3.32, 16.57], [1.06, 0.4, 17.19], [-1.06, 5.05, 17.8], [3.18, 2.16, 18.35], [1.06, 6.83, 18.94], [1.06, 3.9, 19.54], [1.06, 1.0, 20.1], [-1.06, 5.63, 20.72], [3.17, 2.76, 21.29], [1.06, 7.43, 21.84], [1.06, 4.46, 22.56], [1.06, 1.6, 23.03], [7.41, 3.1, 2.01], [3.17, 5.99, 2.51], [5.29, 1.38, 3.29], [5.29, 4.31, 3.74], [5.29, 7.23, 4.41], [7.4, 2.57, 5.01], [3.17, 5.46, 5.56], [5.29, 0.79, 6.16], [5.29, 3.73, 6.74], [5.29, 6.62, 7.31], [7.4, 1.99, 7.94], [3.18, 4.88, 8.49], [5.28, 0.2, 9.06], [5.29, 3.17, 9.76], [5.29, 6.03, 10.24], [7.4, 1.42, 10.85], [3.17, 4.3, 11.63], [3.17, 7.3, 11.8], [5.29, 5.8, 13.16], [5.3, 2.85, 13.39], [3.17, 7.42, 14.45], [3.16, 4.48, 14.77], [7.4, 1.62, 15.32], [5.29, 6.23, 16.07], [5.29, 3.31, 16.54], [5.29, 0.4, 17.18], [3.18, 5.05, 17.8], [7.4, 2.16, 18.34], [5.28, 6.84, 18.95], [5.29, 3.9, 19.53], [5.29, 1.0, 20.09], [3.17, 5.63, 20.72], [7.41, 2.76, 21.29], [5.29, 7.43, 21.84], [5.29, 4.46, 22.56], [5.29, 1.6, 23.02], [11.64, 3.1, 2.01], [7.41, 5.99, 2.51], [9.52, 1.38, 3.29], [9.52, 4.31, 3.74], [9.52, 7.23, 4.41], [11.64, 2.57, 5.01], [7.4, 5.46, 5.55], [9.52, 0.79, 6.16], [9.52, 3.73, 6.74], [9.52, 6.62, 7.31], [11.63, 2.0, 7.94], [7.4, 4.88, 8.5], [9.52, 0.2, 9.06], [9.52, 3.16, 9.76], [9.52, 6.03, 10.24], [11.63, 1.42, 10.86], [7.4, 4.32, 11.62], [7.4, 7.31, 11.81], [9.52, 5.8, 13.16], [9.51, 2.85, 13.39], [7.4, 7.41, 14.45], [7.4, 4.5, 14.79], [11.65, 1.62, 15.29], [9.52, 6.23, 16.07], [9.52, 3.31, 16.54], [9.52, 0.4, 17.18], [7.4, 5.05, 17.8], [11.63, 2.16, 18.35], [9.52, 6.84, 18.95], [9.52, 3.9, 19.53], [9.52, 1.0, 20.09], [7.41, 5.64, 20.71], [11.64, 2.76, 21.29], [9.52, 7.43, 21.84], [9.52, 4.46, 22.56], [9.52, 1.6, 23.02]], "top_of_the_easiest_route_A": [[3.17, 1.77, 0.35], [-1.06, 4.66, 0.65], [1.06, 0.19, 1.71], [1.06, 3.33, 24.52], [1.06, 0.33, 24.52], [7.41, 1.77, 0.35], [3.17, 4.66, 0.65], [5.29, 0.19, 1.71], [5.29, 3.33, 24.52], [5.29, 0.33, 24.52], [11.64, 1.77, 0.35], [7.41, 4.66, 0.65], [9.52, 0.19, 1.71], [9.52, 3.33, 24.52], [9.52, 0.33, 24.52], [1.06, 1.81, 0.38], [1.06, 4.76, 0.58], [3.17, 0.18, 1.67], [-1.06, 6.21, 23.64], [3.17, 3.3, 24.41], [3.17, 0.32, 24.59], [5.29, 1.81, 0.38], [5.29, 4.76, 0.58], [7.41, 0.18, 1.67], [3.17, 6.21, 23.64], [7.41, 3.3, 24.41], [7.41, 0.32, 24.59], [9.52, 1.81, 0.38], [9.52, 4.76, 0.58], [11.64, 0.18, 1.67], [7.41, 6.21, 23.64], [11.64, 3.3, 24.41], [11.64, 0.32, 24.59], [1.06, 3.06, 2.0], [1.06, 5.94, 2.32], [3.18, 1.38, 3.31], [-1.06, 4.33, 3.72], [-1.06, 7.2, 4.44], [1.06, 2.53, 4.99], [1.06, 5.48, 5.53], [3.17, 0.78, 6.19], [3.18, 3.69, 6.77], [-1.06, 6.65, 7.31], [1.06, 1.96, 7.92], [1.06, 4.86, 8.52], [3.15, 0.18, 8.96], [3.17, 3.13, 9.84], [-1.08, 6.01, 10.24], [0.95, 1.38, 10.81], [1.13, 4.25, 11.62], [1.06, 7.26, 11.74], [-1.05, 5.87, 13.12], [3.23, 2.86, 13.45], [1.06, 7.44, 14.49], [1.06, 4.58, 14.87], [1.05, 1.52, 15.47], [-1.06, 6.22, 16.08], [3.18, 3.3, 16.53], [3.2, 0.44, 17.21], [1.06, 5.08, 17.78], [1.05, 2.19, 18.36], [-1.06, 6.86, 18.99], [-1.06, 3.92, 19.55], [3.18, 0.97, 20.11], [1.06, 5.65, 20.7], [1.06, 2.75, 21.33], [-1.06, 7.42, 21.77], [-1.06, 4.51, 22.58], [3.17, 1.62, 23.01], [1.06, 6.32, 23.52], [5.29, 3.06, 2.0], [5.29, 5.94, 2.32], [7.41, 1.37, 3.3], [3.17, 4.33, 3.73], [3.18, 7.21, 4.44], [5.29, 2.52, 4.99], [5.28, 5.47, 5.53], [7.41, 0.78, 6.2], [7.41, 3.71, 6.75], [3.17, 6.65, 7.3], [5.28, 1.97, 7.92], [5.29, 4.83, 8.55], [7.42, 0.19, 8.97], [7.41, 3.11, 9.76], [3.19, 6.01, 10.2], [5.43, 1.31, 10.72], [5.31, 4.31, 11.68], [5.28, 7.28, 11.73], [3.16, 5.84, 13.14], [7.42, 2.95, 13.5], [5.29, 7.45, 14.49], [5.27, 4.56, 14.79], [5.29, 1.64, 15.2], [3.17, 6.24, 16.09], [7.4, 3.29, 16.52], [7.4, 0.42, 17.21], [5.29, 5.1, 17.79], [5.29, 2.17, 18.35], [3.17, 6.86, 18.99], [3.18, 3.92, 19.55], [7.4, 0.98, 20.11], [5.29, 5.64, 20.71], [5.29, 2.76, 21.32], [3.18, 7.42, 21.77], [3.17, 4.51, 22.58], [7.41, 1.62, 23.0], [5.29, 6.32, 23.52], [9.52, 3.06, 2.0], [9.52, 5.94, 2.32], [11.64, 1.38, 3.31], [7.41, 4.34, 3.72], [7.41, 7.21, 4.44], [9.52, 2.52, 4.99], [9.52, 5.48, 5.53], [11.64, 0.78, 6.19], [11.63, 3.7, 6.75], [7.41, 6.64, 7.28], [9.52, 1.97, 7.9], [9.52, 4.87, 8.54], [11.65, 0.2, 8.96], [11.63, 3.13, 9.78], [7.41, 6.03, 10.19], [9.51, 1.3, 10.72], [9.52, 4.39, 11.66], [9.47, 7.41, 11.75], [7.41, 5.9, 13.14], [11.48, 2.93, 13.43], [9.52, 7.44, 14.49], [9.53, 4.57, 14.79], [9.53, 1.63, 15.23], [7.41, 6.2, 16.08], [11.63, 3.29, 16.52], [11.61, 0.44, 17.2], [9.52, 5.1, 17.78], [9.52, 2.17, 18.35], [7.41, 6.88, 18.96], [7.4, 3.93, 19.55], [11.64, 0.97, 20.11], [9.52, 5.64, 20.7], [9.52, 2.76, 21.32], [7.41, 7.41, 21.78], [7.41, 4.51, 22.59], [11.64, 1.62, 23.01], [9.52, 6.32, 23.52], [3.17, 3.1, 2.01], [-1.06, 5.99, 2.51], [1.06, 1.38, 3.29], [1.06, 4.31, 3.74], [1.06, 7.22, 4.4], [3.17, 2.56, 5.01], [-1.06, 5.45, 5.55], [1.06, 0.78, 6.16], [1.06, 3.71, 6.74], [1.06, 6.6, 7.29], [3.17, 1.97, 7.96], [-1.06, 4.87, 8.5], [1.04, 0.18, 9.02], [1.05, 3.15, 9.71], [1.06, 6.0, 10.24], [-1.05, 4.29, 11.64], [-1.08, 7.35, 11.81], [1.06, 5.76, 13.16], [1.96, 2.2, 12.19], [-1.05, 7.44, 14.46], [-1.06, 4.5, 14.78], [3.17, 1.65, 15.3], [1.06, 6.24, 16.07], [1.05, 3.34, 16.58], [1.06, 0.41, 17.2], [-1.06, 5.07, 17.8], [3.18, 2.17, 18.36], [1.06, 6.85, 18.95], [1.06, 3.92, 19.55], [1.06, 1.01, 20.1], [-1.06, 5.64, 20.73], [3.17, 2.76, 21.29], [1.06, 7.44, 21.85], [1.06, 4.46, 22.56], [1.06, 1.6, 23.03], [7.41, 3.1, 2.01], [3.17, 5.99, 2.51], [5.29, 1.38, 3.29], [5.29, 4.31, 3.74], [5.29, 7.22, 4.4], [7.41, 2.56, 5.01], [3.17, 5.44, 5.56], [5.29, 0.78, 6.16], [5.29, 3.71, 6.74], [5.29, 6.6, 7.3], [7.41, 1.98, 7.93], [3.18, 4.83, 8.51], [5.3, 0.18, 9.05], [5.29, 3.14, 9.78], [5.29, 6.02, 10.23], [7.44, 1.39, 10.83], [3.24, 4.41, 11.58], [3.17, 7.3, 11.8], [5.29, 5.81, 13.16], [5.31, 2.87, 13.42], [3.17, 7.43, 14.45], [3.17, 4.52, 14.8], [7.4, 1.63, 15.32], [5.29, 6.25, 16.08], [5.29, 3.33, 16.55], [5.3, 0.41, 17.19], [3.18, 5.07, 17.81], [7.4, 2.17, 18.35], [5.29, 6.85, 18.95], [5.29, 3.91, 19.54], [5.29, 1.01, 20.09], [3.17, 5.64, 20.73], [7.41, 2.77, 21.29], [5.29, 7.44, 21.84], [5.29, 4.46, 22.57], [5.29, 1.6, 23.03], [11.64, 3.1, 2.0], [7.41, 5.99, 2.51], [9.52, 1.38, 3.29], [9.52, 4.31, 3.74], [9.52, 7.22, 4.4], [11.64, 2.57, 5.01], [7.4, 5.44, 5.54], [9.52, 0.78, 6.16], [9.52, 3.72, 6.73], [9.52, 6.61, 7.3], [11.64, 1.99, 7.93], [7.41, 4.86, 8.49], [9.53, 0.18, 9.04], [9.52, 3.17, 9.76], [9.52, 6.06, 10.25], [11.6, 1.41, 10.84], [7.41, 4.33, 11.62], [7.37, 7.28, 11.75], [9.52, 5.86, 13.13], [9.51, 2.88, 13.41], [7.4, 7.45, 14.44], [7.4, 4.52, 14.79], [11.65, 1.64, 15.29], [9.52, 6.26, 16.08], [9.52, 3.34, 16.54], [9.51, 0.42, 17.19], [7.4, 5.07, 17.8], [11.63, 2.17, 18.35], [9.52, 6.85, 18.95], [9.52, 3.91, 19.54], [9.52, 1.01, 20.09], [7.4, 5.65, 20.72], [11.64, 2.76, 21.29], [9.52, 7.44, 21.85], [9.52, 4.46, 22.56], [9.52, 1.6, 23.03]]}, "run_times": ["search for forms and paths on the learned potential PET-MAD (251 atoms): 1,785 s on 16 vCPUs (AMD EPYC).", "r²SCAN relaxations of forms, paths and saddles in the DFT code, 14 runs (251 atoms): 659 to 2,141 s each on 16 vCPUs (AMD EPYC, Intel Xeon).", "search for forms and paths on the learned potential PET-MAD, 6 runs (127 to 251 atoms): 3 to 400 s each on 8 vCPUs (AMD EPYC, Intel Xeon).", "r²SCAN single point, with a search for lower electronic states, in the DFT code, 19 runs (127 to 252 atoms): 32 to 151 s each on one H100.", "PBEsol stresses of the perfect crystal, for its lattice, in the DFT code (2 atoms): 5 s on 16 vCPUs (AMD EPYC).", "PBEsol single point, with a search for lower electronic states, in the DFT code, 7 runs (127 to 252 atoms): 24 to 46 s each on one H100.", "RPBE stresses of the perfect crystal, for its lattice, in the DFT code (2 atoms): 5 s on 16 vCPUs (AMD EPYC).", "RPBE single point, with a search for lower electronic states, in the DFT code, 7 runs (127 to 252 atoms): 19 to 39 s each on one H100.", "r²SCAN relaxations of forms, paths and saddles in the DFT code, 3 runs (127 atoms): 1,631 to 3,340 s each on 8 vCPUs (AMD EPYC, Intel Xeon).", "r²SCAN single point, with a search for lower electronic states, in the DFT code (128 atoms): 316 s on 16 vCPUs (AMD EPYC).", "PBEsol single point, with a search for lower electronic states, in the DFT code (128 atoms): 151 s on 16 vCPUs (AMD EPYC).", "RPBE single point, with a search for lower electronic states, in the DFT code (128 atoms): 141 s on 16 vCPUs (AMD EPYC)."]}